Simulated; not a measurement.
{"series": "Local modes of B_Si–P_Si in α-quartz SiO₂, by charge", "what_changes": "the charge", "about": "These values are gathered from the members' own records, and the series may have further members that aren't given here. A pair of members is compared in the methods that have both. The methods disagree on it if two put it in opposite orders, each by more than any stated margin, and it's otherwise too close to tell if one is within that margin. Signs are counted likewise. A percentage is null where the mean size is within the margin. Agreement between methods doesn't show that they're right.", "quantities": [{"quantity": "the harmonic wavenumber of the highest local vibrational mode of the defect's light atoms and their neighbours, in cm⁻¹", "methods_and_checks": ["Plane-wave PAW DFT in VASP, by finite displacements, in cells of 64 to 224 sites. Each method relaxes the defect itself, on one fixed lattice. A mode counts as local only outside the host's phonon bands, so a defect with none may still vibrate faster than one whose mode lies in a gap between them. Another method's value is for the mode that is highest in r²SCAN, though it may not be that method's own highest. It's r²SCAN's value times their ratio, which may be from a smaller cell or fewer k-points. A small v is a vacancy. For modes of heavier atoms, r²SCAN passed a check against 45 measured lines in semiconductors, with none in an oxide. It found no mode for one. Its harmonic values of the rest were 2.0% off on average and 9% at worst, and its changes between defects in one host were 8% off, with the right sign in 269 of the 270 that were over 3%. HSE06 was about 2% off, and PBEsol and RPBE 3 to 4% too low."], "members": [{"member": "0", "note": "In r²SCAN it lies 9% above the host's phonon bands. The light atom with the largest share is B (51%), which is nearest to O at 1.37 Å and O at 1.37 Å.", "r²SCAN": 1338.0, "HSE06": 1357.0, "RPBE": 1291.0}, {"member": "+1", "note": "In r²SCAN it lies in the gap between the host's phonon bands, from 861 to 1062 cm⁻¹. The light atom with the largest share is B (16%), which is nearest to O at 1.43 Å and O at 1.44 Å.", "r²SCAN": 1000.0, "PBEsol": 1013.0, "RPBE": 976.0}], "agreement": {"margin": 10.0, "all methods": {"on_each_member's_sign": {"agree": 2, "disagree": 0}, "on_each_pair's_order": {"agree": 1, "disagree": 0}}, "RPBE against r²SCAN": {"on_each_member's_sign": {"agree": 2, "disagree": 0}, "on_each_pair's_order": {"agree": 1, "disagree": 0}, "mean_difference": -35.5, "mean_absolute_difference_as_percent_of_the_mean_size": 3.0, "mean_absolute_difference_in_changes_between_members_as_percent_of_their_mean_size": 6.8}}}]}